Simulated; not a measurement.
{"material": "amorphous Si₅₈Sr₃₁Y₁₁ oxide", "family": "silicate, aluminate and oxynitride glasses", "design": {"Al": 0, "Mg": 0, "Sr": 31, "La": 0, "Y": 11, "Sc": 0, "Ta": 0, "Ti": 0, "nitrogen": 0}, "nominal_atomic_percent": {"Si": 22.01, "Sr": 11.77, "Y": 4.17, "O": 62.05}, "method": "One small cell of this glass, which a learned potential quenched from the melt. r²SCAN in the DFT code relaxed the atoms without spin, in a cell whose volume the potential had set, and HSE06 was run on the result. A gap lies between a cell's highest filled and lowest empty levels at Γ, so tail and defect states count. The formation energy is from the elements' crystals and O₂ and N₂ molecules, with no correction. The quench is many orders of magnitude faster than any real melt's, and the glass has no hydrogen or pores, so a deposited film may be denser or lighter. This composition may crystallise or unmix when it is really melted.", "check_against_measurements": "None of these values has been checked against measurements.", "atoms_in_the_cell": {"O": 49, "Si": 17, "Sr": 9, "Y": 4}, "shows_crystalline_order": false, "formation_energy_ev_per_atom": -3.173, "r2scan_gap_ev": 4.465, "hse06_gap_ev": 5.534, "relaxation": {"converged": true, "steps": 7, "energy_change_ev": -0.101, "largest_force_left_ev_per_angstrom": 0.041}, "structure_from_the_learned_potential": {"cubic_cell_side_angstrom": 10.548, "positions_angstrom": {"O": [[6.407, 9.956, 3.149], [5.811, 3.376, 0.245], [1.599, 3.512, 8.877], [6.636, 3.033, 6.607], [9.844, 3.296, 10.416], [6.051, 2.111, 2.69], [7.354, 0.522, 1.002], [10.001, 4.649, 3.242], [8.14, 1.329, 8.98], [1.689, 2.369, 5.048], [1.492, 4.767, 0.568], [7.489, 8.383, 10.023], [4.604, 0.358, 1.425], [9.107, 10.294, 6.917], [7.765, 3.938, 1.999], [6.824, 6.011, 9.082], [5.632, 6.935, 3.555], [5.05, 8.075, 9.395], [5.264, 4.576, 2.515], [10.367, 5.342, 8.899], [4.656, 9.114, 5.426], [2.424, 8.104, 9.917], [0.322, 7.442, 6.832], [6.731, 5.066, 4.962], [3.485, 6.401, 2.11], [5.723, 0.642, 7.284], [3.198, 8.399, 7.6], [0.14, 6.978, 4.204], [2.517, 10.53, 6.008], [9.717, 2.12, 2.502], [10.07, 6.815, 1.667], [8.179, 6.657, 3.404], [4.234, 2.146, 5.753], [3.589, 5.905, 9.045], [8.736, 4.719, 6.632], [1.809, 0.574, 1.517], [8.348, 3.059, 4.507], [7.248, 7.597, 5.7], [5.932, 6.781, 0.996], [1.571, 5.382, 5.6], [3.259, 2.736, 1.498], [9.767, 2.288, 6.947], [3.335, 0.903, 3.601], [2.333, 7.984, 5.182], [10.249, 9.995, 3.036], [1.867, 8.66, 2.225], [4.665, 2.825, 8.348], [0.038, 0.773, 8.946], [10.467, 9.612, 0.534]], "Si": [[6.947, 6.599, 4.508], [0.816, 9.818, 1.9], [9.744, 6.274, 3.126], [0.505, 4.237, 9.907], [3.573, 7.498, 8.955], [1.097, 6.941, 5.529], [3.24, 1.218, 1.962], [6.17, 0.597, 2.11], [8.935, 3.406, 2.993], [6.204, 3.466, 1.786], [7.649, 3.954, 5.715], [5.275, 2.151, 7.035], [2.944, 1.369, 5.159], [3.247, 9.008, 6.094], [5.058, 6.138, 2.224], [6.359, 7.228, 9.993], [9.357, 1.033, 7.908]], "Sr": [[8.614, 7.014, 7.671], [6.126, 10.51, 9.49], [7.612, 3.767, 9.101], [8.353, 8.713, 1.741], [2.125, 4.18, 3.252], [0.826, 9.199, 8.485], [6.848, 9.948, 5.608], [4.056, 8.847, 3.148], [10.191, 1.004, 4.806]], "Y": [[3.618, 3.849, 9.914], [1.605, 6.944, 0.952], [9.532, 1.21, 0.365], [0.436, 4.119, 7.032]]}}, "structure_relaxed_by_dft": {"cubic_cell_side_angstrom": 10.548, "positions_angstrom": {"O": [[6.406, 9.968, 3.175], [5.835, 3.356, 0.237], [1.595, 3.508, 8.905], [6.635, 3.041, 6.59], [9.867, 3.269, 10.459], [6.041, 2.099, 2.694], [7.347, 0.499, 1.01], [9.979, 4.669, 3.245], [8.139, 1.357, 9.003], [1.678, 2.338, 5.028], [1.492, 4.764, 0.593], [7.494, 8.393, 10.0], [4.602, 0.339, 1.429], [9.083, 10.33, 6.933], [7.762, 3.908, 2.003], [6.807, 6.022, 9.057], [5.65, 6.939, 3.534], [5.052, 8.107, 9.395], [5.261, 4.577, 2.479], [10.325, 5.297, 8.933], [4.655, 9.113, 5.419], [2.424, 8.186, 9.928], [0.322, 7.431, 6.838], [6.744, 5.049, 4.917], [3.512, 6.422, 2.085], [5.74, 0.659, 7.272], [3.201, 8.397, 7.598], [0.135, 7.01, 4.191], [2.515, 10.516, 6.015], [9.732, 2.124, 2.53], [10.081, 6.821, 1.651], [8.185, 6.681, 3.385], [4.221, 2.135, 5.746], [3.548, 5.955, 9.137], [8.725, 4.739, 6.624], [1.797, 0.556, 1.546], [8.367, 3.044, 4.524], [7.26, 7.573, 5.687], [5.948, 6.779, 0.967], [1.545, 5.374, 5.567], [3.261, 2.711, 1.512], [9.763, 2.309, 6.979], [3.343, 0.868, 3.611], [2.33, 7.977, 5.188], [10.234, 9.99, 3.019], [1.862, 8.628, 2.246], [4.641, 2.844, 8.318], [0.026, 0.784, 8.964], [10.493, 9.565, 0.52]], "Si": [[6.957, 6.592, 4.49], [0.813, 9.784, 1.897], [9.745, 6.292, 3.112], [0.507, 4.222, 9.942], [3.564, 7.544, 8.983], [1.083, 6.934, 5.524], [3.235, 1.195, 1.976], [6.169, 0.587, 2.115], [8.938, 3.402, 3.003], [6.2, 3.448, 1.782], [7.651, 3.958, 5.709], [5.272, 2.163, 7.017], [2.939, 1.347, 5.155], [3.249, 8.994, 6.089], [5.088, 6.146, 2.198], [6.363, 7.241, 9.961], [9.351, 1.055, 7.927]], "Sr": [[8.615, 6.994, 7.659], [6.129, 10.536, 9.478], [7.688, 3.807, 9.128], [8.366, 8.711, 1.722], [2.092, 4.156, 3.243], [0.826, 9.246, 8.484], [6.856, 9.939, 5.607], [4.051, 8.833, 3.152], [10.167, 0.992, 4.815]], "Y": [[3.616, 3.869, 9.899], [1.634, 6.95, 0.921], [9.539, 1.197, 0.358], [0.436, 4.122, 7.052]]}}, "run_times": ["a learned potential's quench at 7 K/ps in LAMMPS, 4 melts to a run, 4 runs (398 to 403 atoms): 4,663 to 4,808 s each on 4 vCPUs (AMD EPYC).", "a learned potential's quench of 6 small cells in LAMMPS (79 atoms): 264 s on 4 vCPUs (AMD EPYC).", "r²SCAN relaxation, 6 runs (79 atoms): 22 to 67 s each on 16 vCPUs (AMD EPYC, Intel Xeon).", "r²SCAN single point, 6 runs (79 atoms): 6 to 10 s each on 16 vCPUs (AMD EPYC).", "HSE06 single point, 6 runs (79 atoms): 15 to 21 s each on 16 vCPUs (AMD EPYC)."]}